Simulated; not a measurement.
{"formula": "Fr2BeSe2", "space_group": "C2/m", "property": "Bader charges", "method": {"name": "r²SCAN+rVV10, with Bader's analysis of the density", "program": "our DFT code", "known_error": "In our tests on over 100 crystals, our DFT code's and VASP's mean charges of an element differed by 0.01 e in the median, and by about 0.3 e at most, in perchlorates, where our DFT code's match a calculation with all the electrons."}, "notes": ["Sites are numbered by element in the order of the structure's list, and are given only where an element's atoms differ by 0.05 e or more.", "A Bader charge is not an oxidation state: in a salt it's usually smaller, and in an alloy it also counts how the atoms share the space.", "Our own script averages the atoms' charges, and gives any maximum of the density on a bond between two like atoms of a non-metal or metalloid to those atoms.", "The values leave out spin–orbit coupling.", "The remaining notes are on the crystal's structure and ground state.", "Nearly all the compounds of Fr from which the hull is built are copies of like elements' compounds, so a missing competing phase is likelier than usual.", "The gap in r²SCAN+rVV10 is typically 20 to 30% too narrow, by our tests."], "values": {"mean_charges_e": {"Fr": 0.79, "Be": 1.62, "Se": -1.6}, "charges_of_unlike_sites_e": {"Se1": -1.64, "Se2": -1.56}, "mean_basin_volumes_Å3": {"Fr": 47.5, "Be": 3.0, "Se": 48.1}}, "structure": {"cell": {"a": 14.245, "b": 7.281, "c": 10.77, "beta": 135.21}, "sites": [["Fr", "4i", 0.0836, 0, 0.4055], ["Fr", "4i", 0.2531, 0, 0.1636], ["Be", "4i", 0.4653, 0, 0.8506], ["Se", "4i", 0.3313, 0, 0.8857], ["Se", "4i", 0.4138, 0, 0.6141]], "relaxed_in": "r²SCAN+rVV10", "starting_structure": "a guess, made by putting other elements into another crystal's structure, with its cell estimated from like compounds, by learned potentials and a fit to DFT's volumes"}, "ground_state": {"method": "r²SCAN+rVV10", "program": "our DFT code", "energy_above_hull_meV_per_atom": 0, "magnetic_order": "none"}, "run_times": {"this_property": ["Our DFT code, r²SCAN+rVV10 single point with Bader charges (10 atoms, 100 k-points): 28 s on 16 vCPUs (Intel Xeon)."]}}